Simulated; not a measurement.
{"formula": "Gd6TcO12", "space_group": "R-3", "property": "orbital make-up of the electronic states", "method": {"name": "r²SCAN, with Löwdin's projections of the states", "program": "our DFT code", "known_error": "In our tests on 61 crystals, our DFT code and VASP agreed within 0.05 eV on a centre and 1 point on a share nine times in ten, but another choice of orbitals often changes a share by 10 to 60% of itself, and typically moves a centre by 0.1 eV, or by 0.3 for an early metal's d and 0.7 for a metal's p."}, "notes": ["Our DFT code projects the states on free atoms' orbitals, made orthogonal by Löwdin's method, and our own script averages over energy, so counts and shares are approximate.", "A shell's centre is the mean energy of the middle 80% of its filled states, over all its element's atoms, and its marks are the means around their 10% and 90% points. Its count includes its share of the bonds, so a formally empty shell has one too.", "What a shell has below the lowest energy that is counted, as in the 2s bands of N, O and F, is left out, so its count can be short.", "r²SCAN puts Gd's filled 4f states about 3 eV too high, and its empty ones too low.", "Energies are from the valence-band top, and states are counted down to −12 eV. A shell may have gaps between its marks, so its centre is a mean and needn't be a level. Weight in a distant band can pull a mark far out, and the centre too.", "The shares of the highest filled and the lowest empty state are means over any states that are degenerate with them. Those within 0.3 eV can differ, since a flatter band nearby can outweigh that state.", "The rest of the states lies in shells that aren't named, such as most elements' outer s, or in no orbital, as between the atoms. Most metals' empty p shells aren't projected on, so their neighbours' counts and shares take in part of that weight.", "The d shell of Gd is wide enough to take in part of the neighbours' states, so its weight in the filled states can be too high.", "These states are calculated without spin–orbit coupling, which would split Gd 4f.", "The remaining notes are on the crystal's structure and ground state.", "r²SCAN can choose the wrong magnetic order, or give one to a crystal that really has none."], "caution": "The crystal's structure or ground state is in some doubt; see the notes after the results.", "structure": {"cell": {"a": 9.878, "c": 9.459}, "sites": [["Gd", "18f", 0.0448, 0.2561, 0.6455], ["Tc", "3a", 0, 0, 0], ["O", "18f", 0.0346, 0.2247, 0.4018], ["O", "18f", 0.04, 0.1823, 0.8908]], "relaxed_in": "r²SCAN", "starting_structure": "a guess, made by putting other elements into another crystal's structure, and relaxing or resizing it with learned potentials"}, "values": {"filled_shells": {"Gd 5d": {"electrons_per_atom": 1.2, "centre_eV": -3.28, "lower_mark_eV": -4.8, "upper_mark_eV": -1.9}, "Gd 4f": {"electrons_per_atom": 7.1, "centre_eV": -2.98, "lower_mark_eV": -3.4, "upper_mark_eV": -2.2}, "Tc 4d": {"electrons_per_atom": 4.3, "centre_eV": -5.18, "lower_mark_eV": -6.1, "upper_mark_eV": -0.9}, "O 2p": {"electrons_per_atom": 4.8, "centre_eV": -2.87, "lower_mark_eV": -4.9, "upper_mark_eV": -1.4}}, "shares_within_0.3_eV_of_the_valence_band_top_percent": {"Tc 4d": 49, "O 2p": 43, "Gd 5d": 4, "Gd 4f": 1, "the rest": 3}, "shares_within_0.3_eV_of_the_conduction_band_bottom_percent": {"Tc 4d": 55, "O 2p": 37, "Gd 5d": 4, "Gd 4f": 1, "the rest": 3}, "shares_of_the_highest_filled_state_percent": {"Tc 4d": 47, "O 2p": 45, "Gd 5d": 4, "Gd 4f": 2, "the rest": 3}, "shares_of_the_lowest_empty_state_percent": {"Tc 4d": 56, "O 2p": 34, "Gd 5d": 6, "Gd 4f": 1, "the rest": 3}, "other_spins_edge_below_the_valence_band_top_eV": 0.92, "other_spins_edge_above_the_conduction_band_bottom_eV": 0.4, "top_and_bottom_have_opposite_spins": false}, "ground_state": {"method": "r²SCAN", "program": "our DFT code", "energy_above_hull_meV_per_atom": 7, "magnetic_order": "ferrimagnetic", "kind_of_order_is_decided_in_this_method": false}, "notes_on_the_results": {"notes": ["The remaining notes are on the crystal's structure and ground state.", "The magnetic order is undecided, since the lowest states are too close to rank with confidence.", "Without a U, the gap in r²SCAN of a compound with moments on an open d shell can be several times too narrow."]}, "run_times": {"this_property": ["Our DFT code, r²SCAN single point with density of states (19 atoms, 5×5×5 k-mesh, 9×9×9 k-mesh for the density of states, spin-polarised): 97 s on 16 vCPUs (AMD EPYC)."]}}